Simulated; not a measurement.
{"material": "amorphous Si₄₉Y₂₉Sc₂₂ oxide", "family": "silicate, aluminate and oxynitride glasses", "design": {"Al": 0, "Mg": 0, "Sr": 0, "La": 0, "Y": 29, "Sc": 22, "Ta": 0, "Ti": 0, "nitrogen": 0}, "nominal_atomic_percent": {"Si": 17.85, "Y": 10.56, "Sc": 8.02, "O": 63.57}, "method": "One small cell of this glass, which a learned potential quenched from the melt. r²SCAN in the DFT code relaxed the atoms without spin, in a cell whose volume the potential had set, and HSE06 was run on the result. A gap lies between a cell's highest filled and lowest empty levels at Γ, so tail and defect states count. The formation energy is from the elements' crystals and O₂ and N₂ molecules, with no correction. The quench is many orders of magnitude faster than any real melt's, and the glass has no hydrogen or pores, so a deposited film may be denser or lighter. This composition may crystallise or unmix when it is really melted.", "check_against_measurements": "None of these values has been checked against measurements.", "atoms_in_the_cell": {"O": 52, "Sc": 7, "Si": 14, "Y": 9}, "shows_crystalline_order": false, "formation_energy_ev_per_atom": -3.364, "r2scan_gap_ev": 4.785, "hse06_gap_ev": 5.897, "relaxation": {"converged": true, "steps": 6, "energy_change_ev": -0.103, "largest_force_left_ev_per_angstrom": 0.029}, "structure_from_the_learned_potential": {"cubic_cell_side_angstrom": 10.286, "positions_angstrom": {"O": [[10.257, 5.571, 3.831], [2.623, 0.371, 9.684], [8.26, 7.5, 5.685], [8.538, 0.75, 1.189], [0.984, 0.934, 4.752], [7.672, 0.95, 9.088], [6.261, 3.141, 7.856], [3.846, 10.249, 7.344], [8.983, 9.971, 4.487], [3.784, 1.101, 4.492], [6.452, 3.454, 0.883], [4.245, 8.583, 5.02], [5.188, 2.914, 3.387], [1.275, 7.15, 9.524], [1.666, 1.511, 1.597], [4.35, 1.419, 1.083], [1.442, 5.717, 1.812], [7.866, 7.372, 8.391], [6.33, 1.862, 5.389], [2.998, 4.031, 0.479], [7.967, 7.584, 3.12], [0.989, 4.412, 8.807], [6.984, 6.058, 1.003], [7.989, 4.211, 4.054], [0.689, 8.84, 5.693], [10.022, 2.13, 9.744], [2.5, 4.298, 3.784], [1.939, 1.624, 7.333], [4.675, 5.006, 8.715], [8.964, 4.51, 1.571], [8.616, 2.999, 7.271], [6.394, 9.7, 6.658], [5.482, 9.481, 9.211], [9.263, 7.421, 0.817], [0.615, 8.928, 2.849], [2.337, 6.005, 7.195], [6.027, 0.199, 3.265], [2.221, 6.943, 4.122], [4.164, 3.749, 6.371], [5.475, 6.258, 4.917], [4.034, 2.324, 8.655], [4.792, 7.694, 7.516], [6.757, 8.499, 0.966], [0.8, 3.951, 6.324], [9.537, 0.732, 6.841], [9.915, 9.759, 9.553], [7.401, 5.264, 6.919], [3.758, 6.981, 0.293], [10.244, 3.008, 3.012], [9.882, 6.196, 7.333], [8.056, 4.557, 9.405], [3.054, 9.569, 1.866]], "Sc": [[3.821, 6.82, 5.811], [0.204, 2.51, 7.784], [9.758, 7.851, 4.204], [2.806, 5.667, 9.429], [4.547, 3.366, 1.49], [9.764, 7.833, 9.227], [7.48, 1.152, 7.005]], "Si": [[7.584, 4.557, 0.688], [5.359, 1.415, 4.123], [9.08, 0.79, 9.911], [8.308, 6.646, 7.023], [2.907, 0.648, 0.999], [3.097, 1.041, 8.279], [10.189, 10.262, 5.582], [5.137, 9.294, 7.626], [0.939, 5.213, 7.341], [1.641, 5.595, 3.424], [7.618, 4.016, 7.964], [7.834, 7.439, 1.528], [9.311, 4.302, 3.226], [4.676, 3.615, 7.903]], "Y": [[0.923, 3.566, 0.849], [5.639, 7.261, 9.631], [2.55, 9.46, 4.169], [6.12, 4.234, 4.992], [2.416, 2.715, 5.238], [1.812, 7.808, 1.196], [6.42, 8.498, 4.622], [6.323, 0.322, 0.74], [10.07, 0.767, 2.744]]}}, "structure_relaxed_by_dft": {"cubic_cell_side_angstrom": 10.286, "positions_angstrom": {"O": [[10.248, 5.579, 3.823], [2.62, 0.408, 9.695], [8.257, 7.475, 5.677], [8.521, 0.743, 1.178], [0.972, 0.945, 4.765], [7.663, 0.909, 9.08], [6.26, 3.141, 7.817], [3.856, 10.261, 7.352], [8.981, 9.973, 4.502], [3.79, 1.078, 4.499], [6.438, 3.483, 0.928], [4.246, 8.562, 5.01], [5.166, 2.926, 3.414], [1.283, 7.12, 9.528], [1.665, 1.523, 1.615], [4.349, 1.44, 1.095], [1.458, 5.725, 1.813], [7.891, 7.387, 8.386], [6.341, 1.833, 5.377], [2.986, 4.029, 0.482], [7.981, 7.616, 3.111], [0.96, 4.382, 8.808], [6.991, 6.067, 1.023], [7.971, 4.228, 4.0], [0.682, 8.85, 5.68], [10.027, 2.097, 9.732], [2.511, 4.349, 3.818], [1.948, 1.637, 7.334], [4.684, 5.01, 8.712], [8.977, 4.513, 1.549], [8.614, 2.994, 7.276], [6.386, 9.688, 6.677], [5.453, 9.465, 9.232], [9.291, 7.404, 0.815], [0.596, 8.951, 2.836], [2.341, 5.963, 7.205], [6.02, 0.207, 3.236], [2.174, 6.991, 4.108], [4.176, 3.751, 6.361], [5.469, 6.258, 4.931], [4.039, 2.342, 8.656], [4.791, 7.696, 7.518], [6.784, 8.499, 0.932], [0.79, 3.934, 6.329], [9.534, 0.711, 6.871], [9.923, 9.737, 9.578], [7.414, 5.265, 6.928], [3.767, 6.962, 0.276], [10.267, 3.033, 2.999], [9.907, 6.207, 7.332], [8.017, 4.55, 9.416], [3.053, 9.58, 1.848]], "Sc": [[3.808, 6.819, 5.808], [0.208, 2.498, 7.783], [9.798, 7.872, 4.188], [2.812, 5.665, 9.424], [4.526, 3.378, 1.512], [9.776, 7.818, 9.226], [7.469, 1.137, 6.995]], "Si": [[7.578, 4.569, 0.705], [5.358, 1.41, 4.115], [9.071, 0.768, 9.908], [8.331, 6.643, 7.025], [2.907, 0.667, 1.008], [3.106, 1.055, 8.285], [10.185, 10.269, 5.592], [5.128, 9.288, 7.644], [0.941, 5.19, 7.349], [1.632, 5.622, 3.421], [7.618, 4.012, 7.962], [7.857, 7.45, 1.519], [9.313, 4.317, 3.207], [4.679, 3.622, 7.895]], "Y": [[0.917, 3.564, 0.826], [5.659, 7.236, 9.609], [2.545, 9.475, 4.159], [6.13, 4.216, 5.017], [2.43, 2.729, 5.235], [1.825, 7.804, 1.178], [6.411, 8.45, 4.638], [6.318, 0.31, 0.75], [10.036, 0.765, 2.761]]}}, "run_times": ["a learned potential's quench at 7 K/ps in LAMMPS, 4 melts to a run, 4 runs (398 atoms): 3,616 to 4,483 s each on 4 vCPUs (AMD EPYC).", "a learned potential's quench of 6 small cells in LAMMPS (77 atoms): 231 s on 4 vCPUs (AMD EPYC).", "r²SCAN relaxation, 6 runs (77 to 82 atoms): 24 to 97 s each on 16 vCPUs (AMD EPYC, Intel Xeon).", "r²SCAN single point, 6 runs (77 to 82 atoms): 14 to 30 s each on 16 vCPUs (AMD EPYC, Intel Xeon).", "HSE06 single point, 6 runs (77 to 82 atoms): 11 to 49 s each on 16 vCPUs (AMD EPYC, Intel Xeon)."]}